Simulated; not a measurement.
{"formula": "Hf2I3Br3", "space_group": "P-62m", "property": "effective masses", "method": {"name": "r²SCAN+rVV10 without spin–orbit coupling or phonons, as the bare bands' conductivity masses, averaged over each edge's carriers at 300 K", "program": "The DFT code and BoltzTraP2 26.3.1"}, "notes": ["A carrier's mass is the harmonic mean over directions.", "The distance to the next band is the least at one k-point, among the states within 0.1 eV of the edge."], "caution": "Some of these results are doubtful; see the notes after them.", "values": {"electron_mass_mₑ": 1.2, "electron_masses_by_direction_mₑ": {"in the ab plane": 0.88, "along c": 3.2}, "electron_density_of_states_mass_mₑ": 2.8, "effective_density_of_conduction_states_at_300_K_per_cm3": 1.2e+20, "conduction_bottom_at": "M", "distance_to_the_next_conduction_band_eV": 0.26, "hole_mass_mₑ": 0.27, "hole_masses_by_direction_mₑ": {"in the ab plane": 16, "along c": 0.09}, "hole_density_of_states_mass_mₑ": 3.3, "effective_density_of_valence_states_at_300_K_per_cm3": 1.5e+20, "valence_top_at": "L", "distance_to_the_next_valence_band_eV": 2.97}, "structure": {"cell": {"a": 7.158, "c": 6.3}, "sites": [["Hf", "2e", 0, 0, 0.241], ["I", "3f", 0.3379, 0, 0], ["Br", "3g", 0.6993, 0, 0.5]], "relaxed_in": "r²SCAN+rVV10", "starting_structure": "a guess, made by putting other elements into another crystal's structure, and relaxing or resizing it with learned potentials"}, "ground_state": {"method": "r²SCAN+rVV10", "program": "dft", "energy_above_hull_meV_per_atom": 9, "magnetic_order": "none"}, "notes_on_the_results": {"notes": ["The gap of these bands, 0.15 eV, is well under HSE06's with spin–orbit coupling, 0.60, so a light band's mass is probably too light.", "The remaining notes are on the crystal's structure and ground state.", "In r²SCAN+rVV10, a gap as narrow as this crystal's is often half the real one, or less."], "on_the_method": {"known_error": "These bands' gap is far from HSE06's, which our tests don't cover, and a light band's mass can then be off by a factor of two or more."}}, "run_times": {"this_property": ["r²SCAN+rVV10 single point with band energies, 2 runs (8 atoms, 5×5×5 k-mesh): 14 s (bands at 1 k-point) and 24 s (bands at 28 k-points) on 4 vCPUs (Intel Xeon).", "r²SCAN+rVV10 single point with band energies, 5 runs (8 atoms, 5×5×5 k-mesh): from 8 s (bands at 245 k-points) to 21 s (bands at 144 k-points) on 16 vCPUs, summing to 73 s.", "BoltzTraP2, band interpolation and Boltzmann transport (8 atoms, 4 bands, 626 irreducible k-points): 21 s on 4 vCPUs (AMD EPYC).", "Together these used 23 vCPU-minutes."]}}